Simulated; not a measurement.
{"formula": "Zr3Se4", "space_group": "C2/m", "property": "magnetic ground state among collinear orders", "method": {"name": "r²SCAN", "program": "dft", "known_error": "On metals with no moment on V to Ni or in an f shell in our tests, it told rightly whether a magnet has a net moment or is an antiferromagnet in 4 of 7, gave moments to 7 of 18 that have no magnetic order, and made weak magnets' moments several times too large. Its competing phases and elements may have used any of our builds. Put on one zero, their energies agreed within 0.13 meV per atom in nine of ten, but about one magnetic run in fifty ended in another state."}, "notes": ["The moments are spins alone, and a site's is that within a sphere whose radius is about 0.4 of its atom's shortest bond.", "A label such as Zr1 counts that element's sites, in the structure's order."], "caution": "Some of these results are doubtful; see the notes after them.", "values": {"magnetic_order": "antiferromagnetic", "kind_of_order_is_decided_in_this_method": true, "net_moment_μB_per_formula_unit": 0.0, "site_moments_μB": {"Zr1": [0.13, -0.13], "Zr2": [0.01, -0.01]}, "list_of_orders": [{"order": "the ground state's order (spins opposed in all of the Zr1–Zr1 pairs at 6.73 Å and none at 7.47 Å)", "energy_meV_per_magnetic_atom": -2.7}, {"order": "spins opposed in all of the Zr1–Zr1 pairs at 6.73 Å and all at 7.47 Å", "energy_meV_per_magnetic_atom": -2.0}, {"order": "parallel spins", "energy_meV_per_magnetic_atom": 0}, {"order": "spins opposed in none of the Zr1–Zr1 pairs at 6.73 Å and all at 7.47 Å", "energy_meV_per_magnetic_atom": 0.9}]}, "structure": {"cell": {"a": 14.476, "b": 3.687, "c": 6.73, "beta": 116.99}, "sites": [["Zr", "2a", 0, 0, 0], ["Zr", "4i", 0.2535, 0, 0.2975], ["Se", "4i", 0.1086, 0, 0.4459], ["Se", "4i", 0.3661, 0, 0.0339]], "relaxed_in": "r²SCAN", "starting_structure": "a guess, made by putting other elements into another crystal's structure, and relaxing or resizing it with learned potentials"}, "ground_state": {"method": "r²SCAN", "program": "dft", "energy_above_hull_meV_per_atom": 55}, "notes_on_the_results": {"notes": ["By their coarse meshes of k-points, the list's energies can be several meV off.", "Another structure of this formula, one built by analogy with a form of Ti₃Se₄, in space group P6_3/m, lies 35 meV per atom below the crystal.", "Spins are parallel out to 3.69 Å, and opposed in all of the Zr1–Zr1 pairs at 6.73 Å and in none at 7.37 Å. Each spin is spread over several atoms or lies between them. The spin density's absolute value adds up to 0.38 μB per formula unit, and the moments within atomic spheres, without their signs, to 0.16. The state that counts as parallel spins has a net moment of 0.29 μB per formula unit. DFT often gives a metal weak moments that the real one lacks, so this one's may not be real.", "This is the lowest state found from 12 collinear starts. The list's distances and energies, per magnetic atom, are from rougher runs with fewer k-points, on the structure relaxed from parallel spins. With the full k-points, and relaxed only where that promised a gain, this state lies 4.0 meV per magnetic atom below parallel spins. Relaxing this order promised next to no gain, so its structure is the one to which the parallel start relaxed. The list leaves out the starts that lost their opposed spins, or that were compared only on other k-points. On the structure relaxed from parallel spins, this order lies 4.0 meV per magnetic atom below them with the full k-points, and 3.9 below them with a finer mesh. The atoms that count as magnetic here are 1/3 of the Zr.", "Another opposed order of its spins, which wasn't relaxed, may lie as low, and would have somewhat different moments and bands."]}}